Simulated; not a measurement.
{"material": "amorphous Ta₄₂Si₃₁Al₂₇ oxide", "family": "silicate, aluminate and oxynitride glasses", "design": {"Al": 27, "Mg": 0, "Sr": 0, "La": 0, "Y": 0, "Sc": 0, "Ta": 42, "Ti": 0, "nitrogen": 0}, "nominal_atomic_percent": {"Ta": 13.66, "Si": 10.08, "Al": 8.78, "O": 67.48}, "method": "One small cell of this glass, which a learned potential quenched from the melt. r²SCAN in the DFT code relaxed the atoms without spin, in a cell whose volume the potential had set, and HSE06 was run on the result. A gap lies between a cell's highest filled and lowest empty levels at Γ, so tail and defect states count. The formation energy is from the elements' crystals and O₂ and N₂ molecules, with no correction. The quench is many orders of magnitude faster than any real melt's, and the glass has no hydrogen or pores, so a deposited film may be denser or lighter. This composition may crystallise or unmix when it is really melted.", "check_against_measurements": "None of these values has been checked against measurements.", "atoms_in_the_cell": {"Al": 7, "O": 54, "Si": 8, "Ta": 11}, "shows_crystalline_order": false, "formation_energy_ev_per_atom": -2.977, "r2scan_gap_ev": 4.064, "hse06_gap_ev": 5.193, "relaxation": {"converged": true, "steps": 9, "energy_change_ev": -0.232, "largest_force_left_ev_per_angstrom": 0.035}, "structure_from_the_learned_potential": {"cubic_cell_side_angstrom": 10.698, "positions_angstrom": {"Al": [[5.36, 1.513, 0.116], [10.681, 9.084, 6.002], [9.923, 3.836, 5.285], [8.741, 5.689, 3.064], [1.803, 0.7, 3.004], [3.525, 5.734, 5.98], [4.809, 10.609, 6.868]], "O": [[0.448, 10.22, 9.766], [9.566, 3.464, 6.927], [9.03, 5.334, 4.821], [3.212, 10.329, 3.239], [5.895, 9.069, 2.916], [6.986, 4.808, 8.509], [7.52, 4.496, 2.536], [10.311, 5.613, 2.365], [9.572, 7.835, 9.959], [3.153, 7.634, 2.886], [4.597, 7.164, 8.108], [9.661, 6.165, 7.212], [7.127, 7.481, 8.953], [1.613, 8.982, 5.301], [7.738, 5.88, 0.164], [6.36, 10.197, 7.497], [2.008, 4.45, 2.842], [10.672, 8.587, 7.733], [2.188, 2.043, 4.016], [4.496, 4.811, 1.132], [0.679, 4.92, 9.044], [7.502, 0.321, 3.736], [3.001, 9.825, 10.301], [4.724, 10.046, 5.168], [3.487, 4.155, 5.022], [1.992, 6.046, 6.787], [4.01, 7.259, 5.31], [4.2, 7.557, 10.681], [4.967, 4.994, 6.72], [3.563, 9.682, 7.664], [6.922, 3.23, 6.377], [7.743, 1.558, 8.314], [0.901, 4.077, 5.164], [5.75, 6.652, 1.979], [9.301, 3.445, 9.62], [5.287, 0.957, 1.795], [8.61, 9.952, 8.925], [1.028, 2.256, 9.373], [9.823, 10.613, 5.847], [5.373, 2.03, 4.332], [7.413, 8.381, 0.793], [7.981, 7.251, 3.106], [6.318, 0.289, 10.03], [1.829, 7.524, 9.121], [6.309, 3.068, 0.241], [4.515, 1.676, 6.912], [7.31, 6.796, 6.202], [1.696, 1.078, 1.322], [1.914, 6.091, 0.953], [3.726, 1.654, 10.149], [0.109, 0.152, 3.245], [9.663, 7.898, 5.262], [0.531, 3.84, 0.707], [9.382, 2.493, 4.324]], "Si": [[0.943, 5.014, 1.73], [8.901, 6.64, 5.846], [2.099, 3.612, 4.233], [7.209, 0.07, 8.727], [8.005, 7.415, 10.32], [6.799, 7.9, 2.248], [0.21, 3.568, 9.85], [10.038, 9.249, 9.146]], "Ta": [[6.237, 6.343, 7.694], [2.025, 0.806, 10.274], [8.158, 3.322, 8.067], [6.456, 4.729, 1.056], [3.71, 6.55, 1.432], [3.428, 8.451, 9.091], [0.699, 6.457, 8.001], [5.556, 0.238, 3.434], [9.318, 0.664, 4.229], [5.156, 3.055, 5.881], [3.258, 8.778, 4.467]]}}, "structure_relaxed_by_dft": {"cubic_cell_side_angstrom": 10.698, "positions_angstrom": {"Al": [[5.4, 1.546, 0.104], [10.68, 9.109, 5.944], [9.865, 3.851, 5.305], [8.736, 5.722, 3.04], [1.827, 0.7, 2.996], [3.471, 5.693, 6.077], [4.81, 10.54, 6.868]], "O": [[0.477, 10.249, 9.733], [9.448, 3.465, 6.929], [8.991, 5.358, 4.808], [3.273, 10.375, 3.241], [5.942, 9.105, 2.815], [6.925, 4.795, 8.54], [7.511, 4.501, 2.54], [10.324, 5.626, 2.397], [9.662, 7.796, 9.87], [3.285, 7.661, 2.858], [4.642, 7.247, 8.094], [9.673, 6.184, 7.179], [7.19, 7.412, 8.946], [1.602, 9.019, 5.19], [7.864, 5.875, 0.185], [6.346, 10.121, 7.53], [1.993, 4.419, 2.882], [10.683, 8.626, 7.673], [2.099, 2.032, 4.06], [4.547, 4.781, 1.223], [0.618, 4.949, 9.12], [7.495, 0.344, 3.698], [3.055, 9.836, 10.332], [4.746, 9.954, 5.174], [3.408, 4.129, 5.102], [1.929, 6.044, 6.89], [3.866, 7.212, 5.352], [4.199, 7.481, 10.632], [4.931, 4.979, 6.793], [3.508, 9.688, 7.664], [6.83, 3.191, 6.435], [7.727, 1.518, 8.286], [0.838, 4.106, 5.196], [5.823, 6.677, 1.849], [9.292, 3.413, 9.624], [5.329, 1.018, 1.798], [8.611, 9.918, 8.935], [1.051, 2.289, 9.413], [9.827, 10.644, 5.772], [5.32, 1.951, 4.381], [7.525, 8.397, 0.736], [7.999, 7.287, 3.069], [6.321, 0.283, 10.035], [1.804, 7.592, 9.142], [6.342, 3.098, 0.192], [4.514, 1.62, 6.955], [7.287, 6.801, 6.193], [1.739, 1.113, 1.305], [1.939, 6.053, 0.996], [3.756, 1.658, 10.145], [0.096, 0.183, 3.18], [9.625, 7.93, 5.24], [0.496, 3.819, 0.761], [9.395, 2.514, 4.294]], "Si": [[0.949, 5.001, 1.77], [8.88, 6.669, 5.834], [2.037, 3.601, 4.283], [7.212, 0.032, 8.736], [8.095, 7.396, 10.293], [6.845, 7.927, 2.163], [0.187, 3.556, 9.902], [10.08, 9.269, 9.108]], "Ta": [[6.227, 6.339, 7.692], [2.067, 0.837, 10.267], [8.095, 3.297, 8.121], [6.506, 4.761, 1.032], [3.747, 6.517, 1.408], [3.419, 8.487, 9.108], [0.642, 6.482, 8.092], [5.556, 0.231, 3.401], [9.321, 0.696, 4.168], [5.096, 3.003, 5.914], [3.283, 8.756, 4.449]]}}, "run_times": ["a learned potential's quench at 7 K/ps in LAMMPS, 4 melts to a run, 4 runs (399 to 403 atoms): 3,178 to 4,094 s each on 4 vCPUs (AMD EPYC).", "a learned potential's quench of 6 small cells in LAMMPS (80 atoms): 231 s on 4 vCPUs (AMD EPYC).", "r²SCAN relaxation, 6 runs (80 atoms): 35 to 145 s each on 16 vCPUs (AMD EPYC).", "r²SCAN single point, 6 runs (80 atoms): 7 to 10 s each on 16 vCPUs (AMD EPYC, Intel Xeon).", "HSE06 single point, 6 runs (80 atoms): 14 to 30 s each on 16 vCPUs (AMD EPYC, Intel Xeon)."]}